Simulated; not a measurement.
{"reaction": "WCl6 + Si2H6 → WHCl5 + SiH3SiH2Cl", "what": "Exchange of ligands in the gas: Cl on W changes places with H on the Si of Si2H6.", "about": "One reaction of two uncharged molecules in the gas. The first is a precursor for atomic layer or chemical vapour deposition, a fragment of one or the product of its earlier exchanges, and the other a co-reactant, etchant, by-product or radical that it may meet. Such reactions run where doses overlap, and are only analogues of those on a surface. The reaction was listed by rule, so the same pair may react faster in another way, and its molecules may never have been made. Each is taken as a monomer, though some, such as BH3 and many of Al's, dimerise. Formulas show which atoms are joined, and no multiple bonds.", "method": {"program": "PySCF 2.15.1, in Gaussian basis sets with density fitting. Elements beyond Kr have scalar-relativistic core potentials, and lighter ones no relativity.", "search": "The learned potential OrbMol-v2 searched each molecule's shapes, conformers and spins. It sought the path from random guesses with the bonds half made, and by drawing the free molecules together, and followed each saddle down on both sides. Isomers of one complex are taken to interconvert freely.", "structures": "The lowest few forms of each molecule and the lowest path's saddles were relaxed in ωB97X-D3(BJ), in def2-TZVP with def2-SVP on C and H. So were that path's intermediates, and the reactants' complex and the deepest one where the potential binds them by over 34 kJ/mol, in one whole spin. That functional also gave the harmonic vibrations (by finite differences), the dipoles, the Mayer bond orders and the Hirshfeld charges, whose free atoms are spherical, spin-restricted Hartree–Fock ones.", "energies": "Single points on those structures in def2-TZVPD, with no counterpoise correction. ωB97M-V is the main method, and each molecule has the spin that is lowest in it. Open shells are unrestricted, and so is a singlet saddle, pair's complex or molecule with a partly filled d shell, where ωB97X-D3(BJ) finds that lower. Those states were tested for stability only in that functional, from which the others start. The d⁰ molecules of Cr, Ru and Os were tested too, unless a doubt says otherwise, but are taken as open shells only where all four functionals prefer that by 8 kJ/mol or more, since exact exchange favours it. Other singlet molecules are restricted and untested. r²SCAN has no exact exchange, and usually puts barriers too low. Spin–orbit coupling is left out, but for the levels of free O, OH and halogen atoms, which are from separate first-order PBE0 runs in our DFT code.", "CCSD(T)": "On restricted Hartree–Fock orbitals with a frozen core, in def2-TZVPP, plus MP2's change on going to def2-QZVPP. It isn't extrapolated to a complete basis. Transition metals' outer s and p shells, and the d shells of Ga to Br and In to I, are correlated in these valence bases with no counterpoise correction, which overbinds their saddles and complexes (by up to 26 kJ/mol, or 39%, in a few tests in MP2).", "thermal_terms": "Ideal gases at 1 bar, of rigid rotors with unscaled harmonic vibrations, each in one conformer. The entropy of modes under about 100 cm⁻¹ is damped by Grimme's formula. All the methods share these terms.", "rates": "Transition-state theory from the free reactants over each saddle, with Eckart's tunnelling. That is in series with their meeting, as hard spheres 5 Å across, and with the products' parting, by detailed balance with such a meeting (or for a single product, with its falling apart at kT/h). They're forward rates, in the limit of high pressure, with any complex in a steady state. An error of 10 kJ/mol changes one eightfold at 300 °C. The shared entropies' error can be tenfold too, and isn't in the spread."}, "known_errors": ["Against measurements on small molecules, ωB97M-V missed three of our five marks. Its reaction enthalpies are off by 7 kJ/mol on average (8%) in 27 cases with no transition metal, which passed, and by 20 (24%) in 14 with one, which missed. Its 16 rates of abstraction are off threefold on average, which passed. Its 12 other rates are off twentyfold, and their changes between like cases by 106%, which missed. The worst are its only two of transition metals: Ti(NMe2)4 with NH3 is ten million times too slow, for no known reason, and Fe(CO)4 with H2, which changes spin, 20,000 times too fast. Its 20 activation energies are off by 7 kJ/mol (42%), which missed. In that order CCSD(T), which lacks that Ti case, is off by 6%, 16%, elevenfold, eightfold and 21%. Four more cases have no calculated rate. Nearly all the rates are of silanes and germanes, and none is of Mo, W, Ru, Rh or Ir, nor of an exchange between centres, a silylation, an addition to an oxo or a transfer of O.", "In 47 random cases with a rate, most of them small, a separate search from other random starts gave one over ten times higher in 1 (2%), by 300,000 times, and over ten times lower in 2.", "DFT refines only the potential's lowest saddle for a stage, unless that fails. "], "molecules": {"WCl6": {"spin": "singlet", "reacting_bonds": ["W–Cl 2.27 Å, order 1.17"], "charges_e": ["W +0.57"], "dipole_D": 0.01, "symmetry_number": 24}, "Si2H6": {"spin": "singlet", "reacting_bonds": ["Si–H 1.49 Å, order 0.95"], "charges_e": ["Si +0.20"], "dipole_D": 0.0, "symmetry_number": 6}, "WHCl5": {"spin": "singlet", "reacting_bonds": ["W–H 1.65 Å, order 0.87"], "charges_e": ["W +0.53"], "dipole_D": 0.9, "symmetry_number": 1}, "SiH3SiH2Cl": {"spin": "singlet", "reacting_bonds": ["Si–Cl 2.06 Å, order 1.11"], "charges_e": ["Si +0.25"], "dipole_D": 1.44, "symmetry_number": 1}}, "reaction_enthalpy_at_298_K_kJ_mol": {"ωB97M-V": -18.7, "PW6B95-D3(BJ)": 1.8, "PBE0-D3(BJ)": -1.3, "r²SCAN-D4": 17.4, "CCSD(T)": -6.8, "range": "36.1 kJ/mol, 392% of their mean size", "signs": "differ"}, "of_which_zero_point_kJ_mol": 5.3, "reaction_entropy_at_298_K_J_mol_K": 48.3, "ωB97M-V_reaction_free_energy_at_1_bar_kJ_mol": {"100 °C": -36.7, "200 °C": -41.4, "300 °C": -46.0, "400 °C": -50.6}, "paths": [{"whole_spin": "singlet", "tries": 128, "path": "The lowest found. A lower one may exist.", "stages": [{"saddle_between": "the reactants' complex and the products' complex, by descents in DFT", "imaginary_mode_cm-1": "90i", "enthalpy_over_the_free_reactants_at_298_K_kJ_mol": {"ωB97M-V": 74.9, "PW6B95-D3(BJ)": 77.3, "PBE0-D3(BJ)": 79.9, "r²SCAN-D4": 98.9, "CCSD(T)": 77.5, "range": "24.0 kJ/mol, 29% of their mean size", "signs": "agree"}, "of_which_zero_point_kJ_mol": 7.3, "entropy_at_298_K_J_mol_K": -150.8, "parting": ["W–Cl 2.50 Å, order 0.73", "Si–H 1.59 Å, order 0.43"], "forming": ["W–H 1.78 Å, order 0.43", "Si–Cl 2.62 Å, order 0.32"], "other_bonds_between_the_two": ["W–Si 3.19 Å, order 0.17"], "charge_on_the_first_reactants_atoms_e": -0.08, "structure_Å": "W 0.00 0.00 0.00; Cl 0.42 -0.03 -2.22; Cl -2.37 0.39 -0.69; Cl 1.81 1.53 0.22; Cl -0.98 -2.09 0.01; Cl -0.76 0.66 2.02; Cl 1.71 -1.32 0.76; Si -2.97 3.50 0.13; H -2.92 4.98 0.15; H -2.81 2.97 1.50; H -4.26 3.05 -0.46; Si -1.23 2.70 -1.18; H -0.34 1.73 -0.29; H -0.04 3.60 -1.20; H -1.50 2.30 -2.57"}]}], "rates": {"°C": [100, 200, 300, 400], "log10_rate_constant_cm3_per_molecule_and_s": {"ωB97M-V": [-24.8, -22.5, -20.9, -19.8], "PW6B95-D3(BJ)": [-25.2, -22.8, -21.2, -20.0], "PBE0-D3(BJ)": [-25.5, -23.0, -21.4, -20.2], "r²SCAN-D4": [-28.2, -25.1, -23.1, -21.7], "CCSD(T)": [-25.2, -22.8, -21.2, -20.0], "range": [3.4, 2.6, 2.2, 1.9]}, "ωB97M-V_log10_chance_per_collision": [-15.3, -13.0, -11.5, -10.4], "ωB97M-V_limited_at_300_°C_by": "a saddle", "ωB97M-V_tunnelling_factor_at_the_highest_saddle": [1.0, 1.0, 1.0, 1.0]}, "doubts": ["Some of these results are doubtful; see the notes after them."], "notes_on_the_results": {"doubts": ["On the potential the singlet saddle's descent towards the reactants stops in a strained form, about 75 kJ/mol over them. The way between the two wasn't sought, so the barrier may be higher."]}, "run_times": ["search over shapes, conformers and spins, with the learned potential OrbMol-v2, 4 runs (7 to 8 atoms): 12 to 24 s each on 4 vCPUs (AMD EPYC, Intel Xeon).", "ωB97X-D3(BJ) relaxations and vibrations, and single points in four functionals, in PySCF, 2 runs (7 atoms): 543 to 561 s each on 8 vCPUs (AMD EPYC).", "ωB97X-D3(BJ) relaxations and vibrations, and single points in four functionals, in PySCF, 2 runs (8 atoms): 60 to 114 s each on 4 vCPUs (AMD EPYC, Intel Xeon).", "search for a reaction's path, with the learned potential OrbMol-v2, 2 runs (15 atoms): 215 to 463 s each on 16 vCPUs (AMD EPYC, Intel Xeon).", "ωB97X-D3(BJ) saddle search and vibrations, and single points in four functionals, in PySCF (15 atoms): 4,952 s on 16 vCPUs (AMD EPYC).", "CCSD(T) in a triple-zeta basis, and MP2 in that and a quadruple-zeta one, in PySCF (15 atoms): 9,558 s on 32 vCPUs (Intel Xeon).", "CCSD(T) in a triple-zeta basis, and MP2 in that and a quadruple-zeta one, in PySCF, 2 runs (7 atoms): 1,155 to 1,409 s each on 16 vCPUs (AMD EPYC).", "CCSD(T) in a triple-zeta basis, and MP2 in that and a quadruple-zeta one, in PySCF, 2 runs (8 atoms): 59 to 179 s each on 4 vCPUs (AMD EPYC)."]}